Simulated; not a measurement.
{"series": "Local modes of an interstitial H paired with another defect, in rutile TiO₂", "what_changes": "the partner, with the pair's charge", "about": "These values are gathered from the members' own records, and the series may have further members that aren't given here. A pair of members is compared in the methods that have both. The methods disagree on it if two put it in opposite orders, each by more than any stated margin, and it's otherwise too close to tell if one is within that margin. Signs are counted likewise. A percentage is null where the mean size is within the margin. Agreement between methods doesn't show that they're right.", "quantities": [{"quantity": "the harmonic wavenumber of the highest local vibrational mode of the defect's light atoms and their neighbours, in cm⁻¹", "methods_and_checks": ["Plane-wave PAW DFT in VASP, by finite displacements, in cells of 64 to 224 sites. Each method relaxes the defect itself, on one fixed lattice. A mode counts as local only outside the host's phonon bands, so a defect with none may still vibrate faster than one whose mode lies in a gap between them. Another method's value is for the mode that is highest in r²SCAN, though it may not be that method's own highest. It's r²SCAN's value times their ratio, which may be from a smaller cell or fewer k-points. A small v is a vacancy. For modes of H, r²SCAN passed a check against 43 measured lines, mostly stretches, in Si, Ge, III–V and II–VI compounds and oxides. Taking the anharmonic fundamental where one is given, it was 3.3% off on average and 12% at worst, and its changes between defects in one host were 15% off, with the right sign in all 61 that were over 3%. Ten of those stretches have only a harmonic value, which was 5% too high on average. With the same anharmonic shifts, HSE06 was about 4% off (mostly too high), PBEsol 6% (mostly too low) and RPBE 3%."], "members": [{"member": "v_O–H_i(+1)", "note": "In r²SCAN it lies 40% above the host's phonon bands. The light atom with the largest share is H (92%), which is nearest to Ti at 2.08 Å and Ti at 2.08 Å. The H is substitutional.", "r²SCAN": 1170.0, "HSE06": 1163.0, "PBEsol": 1138.0, "RPBE": 1195.0}, {"member": "v_Ti–H_i(-3)", "note": "In r²SCAN it lies 332% above the host's phonon bands. The light atom with the largest share is H (94%), which is nearest to O at 0.97 Å.", "r²SCAN": 3605.0, "PBEsol": 3456.0, "RPBE": 3539.0}, {"member": "H_i–H_i(+2)", "note": "In r²SCAN it lies 321% above the host's phonon bands. The light atom with the largest share is H (94%), which is nearest to O at 0.98 Å and Ti at 2.39 Å.", "r²SCAN": 3512.0, "PBEsol": 3307.0, "RPBE": 3429.0}, {"member": "Mg_Ti–H_i(-1)", "note": "In r²SCAN it lies 326% above the host's phonon bands. The light atom with the largest share is H (94%), which is nearest to O at 0.97 Å and Ti at 2.37 Å.", "r²SCAN": 3553.0, "PBEsol": 3346.0, "RPBE": 3465.0}, {"member": "Al_Ti–H_i(0)", "note": "In r²SCAN it lies 325% above the host's phonon bands. The light atom with the largest share is H (94%), which is nearest to O at 0.98 Å and Ti at 2.38 Å.", "r²SCAN": 3552.0, "PBEsol": 3356.0, "RPBE": 3469.0}, {"member": "Ga_Ti–H_i(0)", "note": "In r²SCAN it lies 324% above the host's phonon bands. The light atom with the largest share is H (94%), which is nearest to O at 0.98 Å and Ti at 2.38 Å.", "r²SCAN": 3538.0, "PBEsol": 3341.0, "RPBE": 3456.0}], "agreement": {"margin": 10.0, "all methods": {"on_each_member's_sign": {"agree": 6, "disagree": 0}, "on_each_pair's_order": {"agree": 13, "disagree": 0, "too_close_to_tell": 2}}, "PBEsol against r²SCAN": {"on_each_member's_sign": {"agree": 6, "disagree": 0}, "on_each_pair's_order": {"agree": 13, "disagree": 0, "too_close_to_tell": 2}, "mean_difference": -164.0, "mean_absolute_difference_as_percent_of_the_mean_size": 5.2, "mean_absolute_difference_in_changes_between_members_as_percent_of_their_mean_size": 8.5}, "RPBE against r²SCAN": {"on_each_member's_sign": {"agree": 6, "disagree": 0}, "on_each_pair's_order": {"agree": 13, "disagree": 0, "too_close_to_tell": 2}, "mean_difference": -62.8, "mean_absolute_difference_as_percent_of_the_mean_size": 2.3, "mean_absolute_difference_in_changes_between_members_as_percent_of_their_mean_size": 5.0}}}]}